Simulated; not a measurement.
{"formula": "ZrMn2Ga4", "space_group": "I4/mmm", "property": "magnetic ground state among collinear orders", "method": {"name": "r²SCAN", "program": "dft", "known_error": "On metals of V to Ni other than oxides and halides in our tests, it told rightly whether a magnet has a net moment or is an antiferromagnet in 82 of 96, made strong magnets' net moments 14% too large on average, and gave moments to 13 of 22 that have no magnetic order. Its competing phases and elements may have used any of our builds. Put on one zero, their energies agreed within 0.13 meV per atom in nine of ten, but about one magnetic run in fifty ended in another state."}, "notes": ["The moments are spins alone, and a site's is that within a sphere whose radius is about 0.4 of its atom's shortest bond.", "Plain r²SCAN's moments in the antiferromagnetic metals that we tested were about right where the measured ones are large, but 1 to 2 μB too high where those are about 2 μB or less. Plain r²SCAN also gives moments, small or large, to many metals that have no magnetic order."], "caution": "Some of these results are doubtful; see the notes after them.", "values": {"magnetic_order": "antiferromagnetic", "kind_of_order_is_decided_in_this_method": true, "net_moment_μB_per_formula_unit": 0.0, "site_moments_μB": {"Mn": [3.31, -3.31], "Ga": [0.06, -0.06, 0.0]}, "list_of_orders": [{"order": "the ground state's order (spins opposed in none of the Mn–Mn pairs at 2.61 Å, half at 4.55 Å and all at 6.44 Å)", "energy_meV_per_magnetic_atom": -22}, {"order": "spins opposed in none of the Mn–Mn pairs at 2.61 Å, 1/4 at 4.55 Å and half at 6.44 Å", "energy_meV_per_magnetic_atom": -5.9}, {"order": "spins opposed in none of the Mn–Mn pairs at 2.61 Å, half at 4.55 Å and half at 6.44 Å", "energy_meV_per_magnetic_atom": -3.5}, {"order": "spins opposed in none of the Mn–Mn pairs at 2.61 Å, all at 4.55 Å and none at 6.44 Å", "energy_meV_per_magnetic_atom": -3.1}, {"order": "parallel spins", "energy_meV_per_magnetic_atom": 0}, {"order": "spins opposed in all of the Mn–Mn pairs at 2.61 Å, all at 4.55 Å and none at 6.44 Å", "energy_meV_per_magnetic_atom": 131}]}, "structure": {"cell": {"a": 6.458, "c": 5.209}, "sites": [["Zr", "2a", 0, 0, 0], ["Mn", "4d", 0, 0.5, 0.25], ["Ga", "8h", 0.3045, 0.3045, 0]], "relaxed_in": "r²SCAN", "starting_structure": "a guess, made by putting other elements into another crystal's structure, and relaxing or resizing it with learned potentials"}, "ground_state": {"method": "r²SCAN", "program": "dft", "energy_above_hull_meV_per_atom": 55}, "notes_on_the_results": {"notes": ["By their coarse meshes of k-points, the list's energies can be several meV off.", "Spins are parallel out to 2.60 Å, and opposed in half of the Mn–Mn pairs at 4.57 Å and in none at 5.21 Å. The spins form alternating (110) layers, 4.6 Å apart.", "This is the lowest state found from 13 collinear starts. The list's distances and energies, per Mn, are from rougher runs with fewer k-points, on the structure relaxed from parallel spins. With the two compared states relaxed and with the full k-points, this state lies 23 meV per Mn below parallel spins. The list leaves out further states, from −1.6 up.", "In its magnetic order, a distortion strains the crystal by up to 0.5%, which is averaged out in the structure that is given."]}}